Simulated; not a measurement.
{"series": "Adsorption of oxidants on chlorinated rutile TiO₂(110), with 2.6 terminal Cl and 2.6 bridging Cl per nm²", "what_changes": "the oxidant", "about": "These values are gathered from the members' own records, and the series may have further members that aren't given here. A pair of members is compared in the methods that have both. The methods disagree on it if two put it in opposite orders, each by more than any stated margin, and it's otherwise too close to tell if one is within that margin. Signs are counted likewise. A percentage is null where the mean size is within the margin. Agreement between methods doesn't show that they're right.", "quantities": [{"quantity": "adsorption energy, in eV", "methods_and_checks": ["Plane-wave PAW DFT, with one adsorbate in a periodic slab's cell. A learned potential proposed the poses, r²SCAN+rVV10 relaxed the best, and the other functionals took its lowest structure, which they relaxed again on metals and left as it was elsewhere, so another form may be lower in them. Each value is for the lowest structure found in which the adsorbate stays whole, counted from the clean slab and the free adsorbate, and is negative for binding. A member that reacted in every start, or in effect in its lowest structure, is missing. Reactions weren't searched for and no barrier was calculated, so a member with no remark on a lower product may be only metastable too. Members can also differ in their cell, as each one's coverage shows, and unlike surfaces in their slab's thickness and in how fully they're ended."], "members": [{"member": "H2O", "note": "0.9 per nm²; O bonded to the surface's Ti at 2.15 Å, hydrogen-bonded; its class is unchecked against measurements", "r²SCAN+rVV10": -1.34, "rev-vdW-DF2": -1.14, "RPBE-D3": -1.02, "HSE06-D3": -1.28, "ωB97M-V": -1.32}, {"member": "H2O2", "note": "0.9 per nm²; O bonded to the surface's Ti at 2.35 Å, hydrogen-bonded; the search also met a lower product of a reaction, at -2.13 eV in r²SCAN+rVV10; its class is unchecked against measurements", "r²SCAN+rVV10": -1.34, "rev-vdW-DF2": -1.14, "RPBE-D3": -0.91, "HSE06-D3": -1.15, "ωB97M-V": -1.29}, {"member": "O2", "note": "0.9 per nm²; O partly bonded to the surface's Ti at 2.76 Å; its class is unchecked against measurements", "r²SCAN+rVV10": -0.24, "rev-vdW-DF2": -0.16, "RPBE-D3": -0.08, "HSE06-D3": -0.17, "ωB97M-V": -0.23}, {"member": "O3", "note": "0.9 per nm²; O bonded to the surface's Ti at 2.29 Å; its class is unchecked against measurements", "r²SCAN+rVV10": -0.91, "rev-vdW-DF2": -0.72, "RPBE-D3": -0.37, "HSE06-D3": -0.54, "ωB97M-V": -0.67}, {"member": "N2O", "note": "0.9 per nm²; N bonded to the surface's Ti at 2.38 Å; its class is unchecked against measurements", "r²SCAN+rVV10": -0.61, "rev-vdW-DF2": -0.49, "RPBE-D3": -0.39, "HSE06-D3": -0.57, "ωB97M-V": -0.59}], "agreement": {"margin": 0.05, "all methods": {"on_each_member's_sign": {"agree": 5, "disagree": 0}, "on_each_pair's_order": {"agree": 8, "disagree": 0, "too_close_to_tell": 2}}, "rev-vdW-DF2 against r²SCAN+rVV10": {"on_each_member's_sign": {"agree": 5, "disagree": 0}, "on_each_pair's_order": {"agree": 9, "disagree": 0, "too_close_to_tell": 1}, "mean_difference": 0.158, "mean_absolute_difference_as_percent_of_the_mean_size": 17.8, "mean_absolute_difference_in_changes_between_members_as_percent_of_their_mean_size": 10.9}, "RPBE-D3 against r²SCAN+rVV10": {"on_each_member's_sign": {"agree": 5, "disagree": 0}, "on_each_pair's_order": {"agree": 8, "disagree": 0, "too_close_to_tell": 2}, "mean_difference": 0.334, "mean_absolute_difference_as_percent_of_the_mean_size": 37.6, "mean_absolute_difference_in_changes_between_members_as_percent_of_their_mean_size": 33.1}, "HSE06-D3 against r²SCAN+rVV10": {"on_each_member's_sign": {"agree": 5, "disagree": 0}, "on_each_pair's_order": {"agree": 8, "disagree": 0, "too_close_to_tell": 2}, "mean_difference": 0.146, "mean_absolute_difference_as_percent_of_the_mean_size": 16.4, "mean_absolute_difference_in_changes_between_members_as_percent_of_their_mean_size": 27.0}, "ωB97M-V against r²SCAN+rVV10": {"on_each_member's_sign": {"agree": 5, "disagree": 0}, "on_each_pair's_order": {"agree": 9, "disagree": 0, "too_close_to_tell": 1}, "mean_difference": 0.068, "mean_absolute_difference_as_percent_of_the_mean_size": 7.7, "mean_absolute_difference_in_changes_between_members_as_percent_of_their_mean_size": 16.7}}}]}